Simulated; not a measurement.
{"series": "Ca in place of Al, at charge -1, at the grain boundaries of Al2O3 (corundum)", "what_changes": "the boundary", "about": "These values are gathered from the members' own records, and the series may have further members that aren't given here. A pair of members is compared in the methods that have both. The methods disagree on it if two put it in opposite orders, each by more than any stated margin, and it's otherwise too close to tell if one is within that margin. Signs are counted likewise. A percentage is null where the mean size is within the margin. Agreement between methods doesn't show that they're right.", "quantities": [{"quantity": "segregation energy, in eV: the guest's lowest form at the boundary less its lowest in the bulk, so negative where it's bound", "methods_and_checks": ["r²SCAN relaxations, from a learned potential's search, with the other methods as single points on those structures, scaled to their own lattices. They're at 0 K, with one guest in a small periodic cell. DD-PBE0 is the dielectric-dependent hybrid, with 32.2% of exact exchange, from r²SCAN's ε∞ of the crystal. A guest is kept to its named sort of site, in the bulk too, though it may prefer another. In our tests on 5 cases in oxides, twice the area moved the lowest segregation energy by 0.07 eV on average (12% of the mean size, and at most 0.29 eV). Harder searches on other potentials found a form over 0.05 eV lower, in the bulk or at the boundary, in none of 12 random cases. Our segregation energies in oxides have no lab check, as we found no usable measurement."], "members": [{"member": "(01-12) twin boundary", "r²SCAN": -1.17, "HSE06": -1.14, "DD-PBE0": -1.18, "PBEsol": -1.04}, {"member": "(10-14) twin boundary", "note": "The cell's two grains differ in potential. The zero is in the one at smaller z, and against the other every segregation energy would change by about -0.2 eV.", "r²SCAN": -1.99, "HSE06": -1.96, "DD-PBE0": -2.01, "PBEsol": -1.72}], "agreement": {"margin": 0.05, "all methods": {"on_each_member's_sign": {"agree": 2, "disagree": 0}, "on_each_pair's_order": {"agree": 1, "disagree": 0}}, "HSE06 against r²SCAN": {"on_each_member's_sign": {"agree": 2, "disagree": 0}, "on_each_pair's_order": {"agree": 1, "disagree": 0}, "mean_difference": 0.03, "mean_absolute_difference_as_percent_of_the_mean_size": 1.9, "mean_absolute_difference_in_changes_between_members_as_percent_of_their_mean_size": 0.0}, "DD-PBE0 against r²SCAN": {"on_each_member's_sign": {"agree": 2, "disagree": 0}, "on_each_pair's_order": {"agree": 1, "disagree": 0}, "mean_difference": -0.015, "mean_absolute_difference_as_percent_of_the_mean_size": 0.9, "mean_absolute_difference_in_changes_between_members_as_percent_of_their_mean_size": 1.2}, "PBEsol against r²SCAN": {"on_each_member's_sign": {"agree": 2, "disagree": 0}, "on_each_pair's_order": {"agree": 1, "disagree": 0}, "mean_difference": 0.2, "mean_absolute_difference_as_percent_of_the_mean_size": 12.7, "mean_absolute_difference_in_changes_between_members_as_percent_of_their_mean_size": 17.1}}}]}